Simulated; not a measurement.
{"subject": "Diffusion of N as an interstitial along the coincidence interface of RhAl(110) with O-terminated α-quartz SiO2(0001)", "series": ["Interstitials diffusing along the coincidence interface of RhAl(110) with O-terminated α-quartz SiO2(0001), in which the moving element changes", "Diffusion of N as an interstitial along interfaces of RhAl (CsCl type), in which the liner or cap changes"], "method": "Plane-wave PAW r²SCAN, at a cutoff of 540 eV, with no spin–orbit coupling, zero-point energy, tunnelling or entropy. The periodic cell has 224 sites and one defect, 8.4 Å from its images. Its size is fixed, as are the atoms at its second interface, 12.4 Å away through the RhAl and 11.0 Å on the other side. The perfect crystal's cell has 128 sites, and meshes that are about as dense. A learned potential proposed the defect's forms and the hops between them, some of several atoms at once, from 4.5 Å into the RhAl, where heights are negative, to 1.0 Å beyond the interface. The guest wasn't tried on the sites of the SiO2 or inside that, where it may lie lower. An optimiser of ours then relaxed on r²SCAN's forces the forms that might be lowest, and the forms and saddles of the lowest routes, aiming at 0.03 eV/Å, on 3 k-points and with a Gaussian smearing of 0.25 eV. Those runs had no spin. For some lesser hop it found only a path that stays under the route's top, and no saddle. Hops in which atoms pass from site to site in a ring round the cell, or that take an antisite about half its width from the rest of the defect, were left out. Each relaxed hop was traced from end to end, in steps that move no atom by more than about 1 Å, so a short one may have no points but its ends and its top. No frequencies were calculated. Each energy is a single point on 21 k-points, with a search for lower electronic states, extrapolated from a smearing of 0.15 eV. There the program solves a few k-points and interpolates to the rest, and the search's trials take a coarser mesh. The other methods are such single points on r²SCAN's deciding structures, on 21 k-points, scaled to their own volume of RhAl: PBEsol (510 eV, lengths × 0.9977) and RPBE (510 eV, lengths × 1.0142). Lengths, charges and moments are r²SCAN's. A route is a chain of hops that carries N on without end, at least partly along the named direction, and its migration barrier is its highest point over that defect's lowest form. Each migration barrier counts from the lowest state in its own cell, so where the interface binds the mover it can have a higher one than the crystal and still carry more.", "known_errors": "In random cases without a gap, a second search, twice as hard and on another potential, changed the easiest direction's value by 0.03 eV on average (2% of the mean value), and by over 0.1 eV in 4 of 32, and the other direction's by 0.02 eV on average (1% of the mean value), and by over 0.1 eV in 3 of 32. In tests, mostly of metals' grain boundaries, a new search in a cell of about twice the area changed the easiest direction's value by 0.15 eV on average (8% of the mean value), and by over 0.1 eV in 7 of 12, and the other direction's by 0.13 eV on average (6% of the mean value), and by over 0.1 eV in 3 of 11. One ordered boundary or interface at 0 K isn't a real one, which is more disordered and has many routes.", "lab_check": "This sort missed its lab check, of activation energies along wires' interfaces. Differences between liners or caps were off by 0.39 eV, or 128% of their measured size. Real liners and caps are often amorphous, and ours are crystals.", "clean_interface": {"method": "r²SCAN", "surface_cells_of_wire_and_partner": [10, 6], "angle_between_their_shortest_lattice_vectors_deg": 0.0, "wire_strain_percent": 0, "partner_principal_strains_percent": [0.9, -1.1], "wire_thickness_A": 12.4, "partner_thickness_A": 11.0, "wire_atoms_in_a_full_layer": 20, "wire_atoms_added_at_the_interface": 2, "wires_outer_layers": [{"atoms": 2, "spacing_from_the_partners_first_layer_A": 0.04}, {"atoms": 20, "spacing_from_the_partners_first_layer_A": 2.06}], "pairs_across_the_interface": {"Al-O": {"shortest_A": 1.72, "within_2.24_A": {"pairs_per_nm2": 12.8, "mean_A": 1.83}}, "Al-Si": {"shortest_A": 2.69, "within_2.78_A": {"pairs_per_nm2": 0.8, "mean_A": 2.69}}, "Rh-O": {"shortest_A": 2.26, "within_2.5_A": {"pairs_per_nm2": 2.4, "mean_A": 2.31}}, "Rh-Si": {"shortest_A": 3.27}}, "work_of_parting_one_layer_within_the_wire_J_m2": 3.95, "partner": "Every layer of it has distorted, by 0.22 to 1.19 Å.", "found_by": "learned potentials' searches over translations and the number of the wire's formula units, with the lowest forms relaxed in r²SCAN. The orientation and termination were chosen, and the interface was kept sharp.", "antisites": "The clean interface already has Rh on a site of the crystal's Al (1.0 Å from the plane). Sites here are named by their atoms in the clean cell. So a guest or vacancy in such an atom's place is really on the other sublattice, and its binding includes that antisite's removal, while the other element in its place restores the crystal's order."}, "doubts": ["Some of these results are doubtful; see the notes after them."], "in_the_perfect_crystal": [{"defect": "N as an interstitial", "searched": {"PET-MAD": {"starts": 23, "forms": 2, "paths": 31}, "r²SCAN": {"forms": 2, "paths": 5, "further_tops_looked_at": 2}}, "forms": [{"form": "A", "N": {"neighbours_A": {"Al": [1.78, 1.78], "Rh": [2.2, 2.2, 2.2, 2.2]}, "next_atom_beyond_those_A": 3.31, "Voronoi_volume_A3": 8.6, "Bader_charge_e": -1.81}, "over_the_lowest_form_eV": {"r²SCAN": 0.0}}, {"form": "B", "N": {"neighbours_A": {"Rh": [1.96, 1.96], "Al": [1.99, 1.99, 2.0, 2.0]}, "next_atom_beyond_those_A": 3.32, "Voronoi_volume_A3": 7.8, "Bader_charge_e": -2.17}, "over_the_lowest_form_eV": {"r²SCAN": 0.16}}], "main_hops": [{"hop": 1, "between_forms": ["B", "A"], "atoms_that_move_A": [["N", 1.48]], "N_at_the_top": {"neighbours_A": {"Al": [1.86, 1.86, 2.33, 2.34], "Rh": [1.96, 1.96]}, "next_atom_beyond_those_A": 2.98, "Voronoi_volume_A3": 8.4, "Bader_charge_e": -1.95}, "top_over_its_two_ends_eV": {"r²SCAN": [0.07, 0.23]}, "top_over_the_lowest_form_eV": {"r²SCAN": 0.23}}], "lowest_route_in_any_direction": {"hops_in_a_repeat": 4, "repeat_A": 2.98, "highest_hop": 1, "migration_barrier_eV": {"r²SCAN": 0.23, "PBEsol": 0.12, "RPBE": 0.15}}}], "at_the_interface": [{"defect": "N as an interstitial", "searched": {"PET-MAD": {"starts": 224, "forms": 67, "paths": 462}, "r²SCAN": {"forms": 19, "paths": 16, "further_tops_looked_at": 15}}, "forms": [{"form": "A", "N": {"height_A": -0.12, "neighbours_A": {"Rh": [1.78, 1.95, 1.98]}, "next_atom_beyond_those_A": 2.74, "Voronoi_volume_A3": 13.7, "Bader_charge_e": -0.72}, "over_the_lowest_form_eV": {"r²SCAN": 0.0}}, {"form": "B", "N": {"height_A": -1.18, "neighbours_A": {"Rh": [1.86, 2.11, 2.12, 2.15], "Al": [1.93]}, "next_atom_beyond_those_A": 2.83, "Voronoi_volume_A3": 10.3, "Bader_charge_e": -1.23}, "atoms_between_sites": ["N", "Rh"], "host_atoms_well_off_their_sites": 1, "over_the_lowest_form_eV": {"r²SCAN": 0.44}}, {"form": "C", "N": {"height_A": -0.41, "neighbours_A": {"Al": [1.87, 1.9], "Rh": [1.98, 2.01], "O": [2.44]}, "next_atom_beyond_those_A": 3.01, "Voronoi_volume_A3": 11.0, "Bader_charge_e": -1.63, "moment_muB": 0.01}, "atoms_between_sites": ["Al", "N", "O"], "host_atoms_well_off_their_sites": 2, "over_the_lowest_form_eV": {"r²SCAN": 0.67}}, {"form": "D", "N": {"height_A": -1.33, "neighbours_A": {"Al": [1.82, 1.83], "Rh": [2.07, 2.12, 2.16]}, "next_atom_beyond_those_A": 2.68, "Voronoi_volume_A3": 9.4, "Bader_charge_e": -1.71, "moment_muB": 0.0}, "atoms_between_sites": ["N", "O", "Si"], "host_atoms_well_off_their_sites": 2, "over_the_lowest_form_eV": {"r²SCAN": 0.7}}, {"form": "E", "N": {"height_A": -1.13, "neighbours_A": {"Al": [1.83, 1.86], "Rh": [2.15, 2.18, 2.18]}, "next_atom_beyond_those_A": 2.72, "Voronoi_volume_A3": 10.4, "Bader_charge_e": -1.73, "moment_muB": 0.0}, "atoms_between_sites": ["Al", "N"], "host_atoms_well_off_their_sites": 1, "over_the_lowest_form_eV": {"r²SCAN": 0.81}}, {"form": "F", "N": {"height_A": -1.14, "neighbours_A": {"Al": [1.82, 1.85], "Rh": [2.08, 2.15, 2.19]}, "next_atom_beyond_those_A": 2.69, "Voronoi_volume_A3": 9.8, "Bader_charge_e": -1.71}, "over_the_lowest_form_eV": {"r²SCAN": 0.88}}, {"form": "G", "N": {"height_A": -1.24, "neighbours_A": {"Al": [1.85, 1.85], "Rh": [2.08, 2.1, 2.13]}, "next_atom_beyond_those_A": 2.68, "Voronoi_volume_A3": 9.6, "Bader_charge_e": -1.69}, "over_the_lowest_form_eV": {"r²SCAN": 1.16}}, {"form": "H", "N": {"height_A": -0.6, "neighbours_A": {"Rh": [1.91, 1.91], "Al": [1.99, 2.13]}, "next_atom_beyond_those_A": 2.6, "Voronoi_volume_A3": 12.4, "Bader_charge_e": -1.47}, "over_the_lowest_form_eV": {"r²SCAN": 1.54}}, {"form": "I", "N": {"height_A": -1.83, "neighbours_A": {"Al": [1.85, 1.86], "Rh": [2.06, 2.08, 2.3, 2.36]}, "next_atom_beyond_those_A": 3.0, "Voronoi_volume_A3": 9.3, "Bader_charge_e": -1.72}, "over_the_lowest_form_eV": {"r²SCAN": 1.64}}, {"form": "J", "N": {"height_A": -1.63, "neighbours_A": {"Al": [1.88, 1.92], "Rh": [1.96, 2.22, 2.25]}, "next_atom_beyond_those_A": 2.87, "Voronoi_volume_A3": 10.0, "Bader_charge_e": -1.62}, "over_the_lowest_form_eV": {"r²SCAN": 1.65}}, {"form": "K", "N": {"height_A": -1.99, "neighbours_A": {"Al": [1.84, 1.87], "Rh": [2.06, 2.1, 2.19, 2.28]}, "next_atom_beyond_those_A": 2.73, "Voronoi_volume_A3": 8.7, "Bader_charge_e": -1.68}, "over_the_lowest_form_eV": {"r²SCAN": 1.74}}, {"form": "L", "N": {"height_A": -0.71, "neighbours_A": {"Al": [1.95, 1.98], "Rh": [1.96, 1.97]}, "next_atom_beyond_those_A": 2.39, "Voronoi_volume_A3": 10.3, "Bader_charge_e": -1.68}, "over_the_lowest_form_eV": {"r²SCAN": 1.77}}], "main_hops": [{"hop": 1, "between_forms": ["E", "C"], "atoms_that_move_A": [["N", 2.14]], "N_at_the_top": {"height_A": -1.22, "neighbours_A": {"Al": [1.88, 2.31], "Rh": [1.96, 2.13, 2.27]}, "next_atom_beyond_those_A": 2.65, "Voronoi_volume_A3": 10.5, "Bader_charge_e": -1.41, "moment_muB": 0.01}, "top_over_its_two_ends_eV": {"r²SCAN": [1.0, 1.14]}, "top_over_the_lowest_form_eV": {"r²SCAN": 1.81}}, {"hop": 2, "between_forms": ["I", "L"], "atoms_that_move_A": [["N", 3.31]], "N_at_the_top": {"height_A": -1.47, "neighbours_A": {"Al": [1.9, 2.28], "Rh": [1.99, 2.07, 2.22]}, "next_atom_beyond_those_A": 2.62, "Voronoi_volume_A3": 10.8, "Bader_charge_e": -1.4}, "top_over_its_two_ends_eV": {"r²SCAN": [0.33, 0.2]}, "top_over_the_lowest_form_eV": {"r²SCAN": 1.97}}, {"hop": 3, "between_forms": ["F", "I"], "atoms_that_move_A": [["N", 2.01]], "N_at_the_top": {"height_A": -1.47, "neighbours_A": {"Al": [1.9, 2.27], "Rh": [1.99, 2.07, 2.22]}, "next_atom_beyond_those_A": 2.61, "Voronoi_volume_A3": 10.8, "Bader_charge_e": -1.4}, "top_over_its_two_ends_eV": {"r²SCAN": [1.09, 0.33]}, "top_over_the_lowest_form_eV": {"r²SCAN": 1.97}}, {"hop": 4, "between_forms": ["H", "B"], "atoms_that_move_A": [["N", 2.92]], "N_at_the_top": {"height_A": -1.06, "neighbours_A": {"Al": [1.81], "Rh": [1.88, 1.92]}, "next_atom_beyond_those_A": 2.57, "Voronoi_volume_A3": 12.4, "Bader_charge_e": -1.26}, "top_over_its_two_ends_eV": {"r²SCAN": [0.54, 1.64]}, "top_over_the_lowest_form_eV": {"r²SCAN": 2.08}}, {"hop": 5, "between_forms": ["D", "K"], "atoms_that_move_A": [["N", 1.92], ["Si", 1.06], ["O", 0.8]], "N_at_the_top": {"height_A": -1.58, "neighbours_A": {"Al": [1.84, 2.22, 2.23], "Rh": [1.92, 2.14, 2.44]}, "next_atom_beyond_those_A": 2.77, "Voronoi_volume_A3": 9.9, "Bader_charge_e": -1.65, "moment_muB": 0.02}, "top_over_its_two_ends_eV": {"r²SCAN": [1.4, 0.36]}, "top_over_the_lowest_form_eV": {"r²SCAN": 2.1}}, {"hop": 6, "between_forms": ["D", "L"], "atoms_that_move_A": [["N", 2.75], ["Si", 1.07], ["O", 0.95]], "N_at_the_top": {"height_A": -1.52, "neighbours_A": {"Al": [1.87, 1.91], "Rh": [1.92, 1.95]}, "next_atom_beyond_those_A": 2.71, "Voronoi_volume_A3": 10.2, "Bader_charge_e": -1.6}, "top_over_its_two_ends_eV": {"r²SCAN": [1.47, 0.41]}, "top_over_the_lowest_form_eV": {"r²SCAN": 2.17}}, {"hop": 7, "between_forms": ["J", "G"], "atoms_that_move_A": [["N", 1.61], ["Rh", 0.81]], "N_at_the_top": {"height_A": -1.55, "neighbours_A": {"Al": [1.88, 1.94], "Rh": [2.0, 2.04]}, "next_atom_beyond_those_A": 2.35, "Voronoi_volume_A3": 9.3, "Bader_charge_e": -1.75}, "top_over_its_two_ends_eV": {"r²SCAN": [0.53, 1.03]}, "top_over_the_lowest_form_eV": {"r²SCAN": 2.18}}, {"hop": 8, "between_forms": ["G", "H"], "atoms_that_move_A": [["N", 2.56]], "N_at_the_top": {"height_A": -0.85, "neighbours_A": {"Al": [1.79, 2.03], "Rh": [1.88]}, "next_atom_beyond_those_A": 2.49, "Voronoi_volume_A3": 12.4, "Bader_charge_e": -1.61}, "top_over_its_two_ends_eV": {"r²SCAN": [1.06, 0.68]}, "top_over_the_lowest_form_eV": {"r²SCAN": 2.22}}], "lowest_route_along_[001]": {"hops_in_a_repeat": 12, "repeat_A": {"[001]": 14.89, "[1-10]": 8.42}, "highest_hop": 8, "migration_barrier_eV": {"r²SCAN": 2.22, "PBEsol": 2.39, "RPBE": 2.21}}, "lowest_route_along_[1-10]": {"hops_in_a_repeat": 8, "repeat_A": {"[001]": 0.0, "[1-10]": 8.42}, "highest_hop": 6, "migration_barrier_eV": {"r²SCAN": 2.17, "PBEsol": 2.28, "RPBE": 1.91}}}], "result": {"in the perfect crystal": {"migration_barrier_eV": {"r²SCAN": 0.23, "PBEsol": 0.12, "RPBE": 0.15}}, "along [001]": {"migration_barrier_eV": {"r²SCAN": 2.22, "PBEsol": 2.39, "RPBE": 2.21}}, "along [1-10]": {"migration_barrier_eV": {"r²SCAN": 2.17, "PBEsol": 2.28, "RPBE": 1.91}}, "segregation_energy_eV_negative_if_bound": {"r²SCAN": -3.23, "PBEsol": -3.26, "RPBE": -2.93}, "easiest_top_over_the_lowest_state_in_the_perfect_crystal_eV": {"r²SCAN": -1.06, "PBEsol": -0.97, "RPBE": -1.02}, "easiest_direction_less_the_perfect_crystal_eV": {"r²SCAN": 1.94, "PBEsol": 2.16, "RPBE": 1.76}, "agreement": "The methods agree on the sign. In r²SCAN, PBEsol and RPBE the migration barrier is higher along the interface. They span 0.40 eV, or 19% of the largest.", "with_the_segregation_energy_counted": {"about": "That difference plus the segregation energy is the change in the activation energy of the flux that this defect carries, while it's dilute and in equilibrium with the perfect crystal. A strongly bound one soon fills its sites, and then gains less. Another defect may carry more.", "easiest_direction_less_the_perfect_crystal_eV": {"r²SCAN": -1.29, "PBEsol": -1.1, "RPBE": -1.17}, "agreement": "The methods agree on the sign. In r²SCAN, PBEsol and RPBE that flux has a lower activation energy along the interface. They span 0.19 eV, or 15% of the largest."}, "log10_rates": {"about": "The common logarithm of (kT/h) exp(−E/kT), per second, with that migration barrier as E. The prefactor is assumed, and entropies and correlation are left out, so it may be off by a few powers of ten. It's for a defect that is already there.", "at_100_C": {"easiest direction": {"r²SCAN": -16.4, "PBEsol": -17.9, "RPBE": -12.9, "spread": 5.0}, "perfect crystal": {"r²SCAN": 9.8, "PBEsol": 11.3, "RPBE": 10.9, "spread": 1.5}}, "at_400_C": {"easiest direction": {"r²SCAN": -3.1, "PBEsol": -3.9, "RPBE": -1.2, "spread": 2.7}, "perfect crystal": {"r²SCAN": 11.4, "PBEsol": 12.2, "RPBE": 12.0, "spread": 0.8}}}}, "structures": {"of": "N as an interstitial, at the interface, relaxed in r²SCAN", "cell_A": [[0.0, 8.4245, 0.0], [-14.8926, 0.0, 0.0], [0.5693, 0.2004, 23.4122]], "interface_at_z_A": 11.71, "symbols": "Rh Al Rh Al Rh Al Rh Al Rh Al Rh Al Rh Al Rh Al Rh Al Rh Al Si Si Si Si Si Si O O O O O O O O O O O O Rh Al Rh Al Rh Al Rh Al Rh Al Rh Al Rh Al Rh Al Rh Al Rh Al Rh Al Rh Al Rh Al Rh Al Rh Al Rh Al Rh Al Rh Al Rh Al Rh Al Rh Al Rh Al Rh Al Rh Al Rh Al Rh Al Rh Al Rh Al Rh Al Rh Al Rh Al Rh Al Rh Al Rh Al Rh Al Rh Al Rh Al Rh Al Rh Al Rh Al Rh Al Rh Al Rh Al Rh Al Rh Al Rh Al Rh Al Rh Al Rh Al Rh Al O O O O O O O O O O O O Si Si Si Si Si Si O O O O O O O O O O O O Si Si Si Si Si Si O O O O O O O O O O O O Si Si Si Si Si Si O O O O O O O O O O O O Si Si Si Si Si Si O O O O O O O O O O O O Al Rh N", "lowest_form_A": [[3.17, -7.26, 0.22], [4.72, -5.04, 0.03], [3.1, -3.17, 0.22], [5.04, -0.74, 22.9], [6.03, -7.34, 0.19], [8.15, -4.8, 23.32], [6.08, -2.98, 0.19], [8.23, -0.65, 23.36], [9.06, -7.19, 0.19], [11.28, -4.9, 23.24], [9.14, -3.03, 0.22], [10.59, -0.75, 0.02], [12.22, -7.29, 0.12], [14.21, -4.83, 23.27], [12.11, -3.0, 0.2], [14.55, -0.77, 22.61], [0.2, -7.35, 0.22], [2.4, -5.01, 22.83], [0.26, -3.02, 0.2], [1.74, -0.86, 0.12], [14.71, -5.63, 20.79], [9.77, -5.46, 20.76], [4.69, -5.9, 20.79], [12.27, -1.31, 20.73], [7.25, -1.42, 20.7], [2.27, -1.64, 20.82], [13.47, -5.75, 21.83], [8.57, -5.67, 21.83], [3.28, -5.98, 21.59], [11.27, -1.56, 21.98], [5.92, -1.59, 21.62], [0.87, -1.76, 21.62], [10.96, -4.73, 21.54], [5.82, -5.61, 21.92], [0.83, -4.96, 21.92], [8.46, -0.96, 21.65], [3.32, -1.21, 22.04], [13.46, -0.4, 21.31], [3.18, -5.08, 2.18], [4.66, -2.95, 2.17], [3.21, -0.86, 2.18], [4.67, -7.18, 2.17], [6.17, -5.05, 2.16], [7.64, -2.94, 2.13], [6.16, -0.85, 2.18], [7.62, -7.17, 2.14], [9.14, -5.06, 2.15], [10.63, -2.96, 2.15], [9.14, -0.83, 2.16], [10.64, -7.16, 2.08], [12.12, -5.09, 2.11], [13.6, -2.96, 2.12], [12.1, -0.83, 2.16], [13.6, -7.19, 2.14], [0.2, -5.07, 2.13], [1.69, -2.98, 2.19], [0.19, -0.89, 2.19], [1.69, -7.17, 2.17], [3.18, -2.95, 4.28], [4.69, -0.85, 4.25], [3.18, -7.17, 4.28], [4.67, -5.06, 4.22], [6.16, -2.95, 4.28], [7.64, -0.84, 4.22], [6.16, -7.15, 4.28], [7.66, -5.06, 4.22], [9.13, -2.94, 4.26], [10.63, -0.84, 4.21], [9.14, -7.16, 4.26], [10.62, -5.07, 4.19], [12.11, -2.97, 4.24], [13.59, -0.86, 4.22], [12.11, -7.16, 4.25], [13.61, -5.07, 4.18], [0.2, -2.96, 4.27], [1.69, -0.86, 4.21], [0.2, -7.18, 4.25], [1.69, -5.07, 4.21], [3.18, -0.85, 6.34], [4.68, -7.16, 6.4], [3.19, -5.06, 6.33], [4.68, -2.95, 6.39], [6.17, -0.84, 6.35], [7.65, -7.16, 6.39], [6.16, -5.05, 6.34], [7.65, -2.94, 6.39], [9.13, -0.84, 6.34], [10.62, -7.17, 6.37], [9.13, -5.05, 6.33], [10.62, -2.96, 6.36], [12.11, -0.86, 6.32], [13.6, -7.18, 6.34], [12.1, -5.07, 6.29], [13.6, -2.96, 6.37], [0.2, -0.86, 6.32], [1.69, -7.18, 6.37], [0.2, -5.07, 6.3], [1.69, -2.96, 6.38], [3.19, -7.16, 8.43], [4.67, -5.06, 8.48], [3.18, -2.97, 8.45], [4.66, -0.85, 8.44], [6.16, -7.16, 8.46], [7.63, -5.06, 8.44], [6.16, -2.93, 8.45], [7.66, -0.83, 8.52], [9.14, -7.18, 8.45], [10.6, -5.08, 8.4], [9.13, -2.93, 8.47], [10.58, -0.86, 8.44], [12.12, -7.18, 8.39], [13.6, -5.08, 8.33], [12.09, -2.99, 8.4], [13.64, -0.86, 8.42], [0.21, -7.18, 8.42], [1.7, -5.08, 8.4], [0.22, -2.98, 8.42], [1.68, -0.86, 8.45], [3.09, -5.16, 10.39], [4.69, -2.97, 10.76], [3.14, -0.9, 10.38], [4.62, -7.13, 10.7], [6.17, -5.09, 10.4], [7.62, -2.87, 10.66], [6.1, -0.89, 10.4], [7.7, -7.16, 10.9], [9.17, -5.12, 10.39], [10.61, -2.92, 10.86], [9.18, -0.83, 10.55], [10.74, -7.21, 10.68], [12.14, -4.98, 10.42], [13.55, -2.96, 10.86], [12.14, -0.96, 10.36], [13.17, -0.95, 12.62], [14.94, -5.01, 10.37], [1.68, -3.0, 10.76], [15.07, -1.0, 10.44], [1.61, -7.22, 10.73], [12.17, -4.96, 13.81], [7.73, -3.77, 12.2], [2.23, -3.96, 12.19], [9.45, -0.79, 12.78], [5.05, -8.11, 12.13], [14.7, -0.53, 13.26], [10.82, -6.98, 12.53], [7.31, -6.97, 12.63], [1.52, -7.07, 12.46], [10.24, -3.35, 12.65], [4.49, -2.77, 12.5], [13.4, -2.8, 12.71], [10.4, -8.22, 13.52], [6.13, -7.83, 13.32], [0.96, -7.92, 13.69], [8.78, -3.63, 13.4], [3.39, -3.62, 13.31], [13.23, -3.8, 14.01], [14.63, -4.43, 14.49], [9.39, -5.1, 13.99], [4.13, -4.93, 13.91], [11.9, -0.57, 14.0], [6.74, -0.78, 13.93], [2.21, -0.32, 14.32], [9.96, -7.47, 14.89], [5.36, -7.12, 14.56], [15.22, -6.99, 14.85], [8.11, -2.9, 14.67], [2.66, -2.9, 14.56], [12.68, -2.81, 15.17], [14.73, -5.65, 15.56], [9.53, -6.0, 15.4], [4.6, -5.84, 15.16], [12.14, -1.35, 15.51], [7.18, -1.65, 15.2], [2.25, -1.56, 15.34], [13.28, -5.87, 16.24], [8.09, -6.02, 16.05], [3.29, -6.21, 16.03], [10.69, -1.43, 16.16], [5.83, -2.08, 15.99], [0.79, -1.7, 16.04], [10.66, -5.36, 16.36], [5.64, -5.11, 16.18], [0.89, -5.24, 16.7], [8.11, -0.87, 16.26], [3.33, -1.29, 16.5], [13.25, -0.64, 16.42], [12.05, -5.5, 17.2], [6.97, -5.4, 17.04], [2.38, -5.59, 17.2], [9.45, -1.07, 17.14], [4.81, -1.47, 17.1], [14.63, -1.18, 17.13], [12.35, -4.12, 17.98], [7.49, -4.01, 17.65], [2.98, -4.21, 17.78], [9.73, -8.1, 17.89], [5.29, -0.01, 17.59], [15.2, 0.09, 17.96], [11.9, -6.68, 18.28], [6.77, -6.43, 18.27], [2.31, -6.66, 18.41], [9.34, -2.28, 18.19], [4.75, -2.41, 18.41], [14.34, -2.4, 18.14], [10.84, -7.67, 18.99], [6.03, -7.74, 18.84], [1.3, -7.72, 19.07], [8.44, -3.45, 18.84], [3.8, -3.57, 19.0], [13.46, -3.48, 18.96], [14.43, -4.65, 19.55], [9.35, -4.64, 19.42], [4.7, -4.69, 19.72], [11.59, -0.59, 19.46], [7.07, -0.35, 19.5], [2.2, -0.47, 19.73], [10.18, -6.95, 20.26], [4.99, -7.28, 20.0], [15.33, -7.0, 20.23], [7.54, -2.87, 20.04], [2.76, -2.99, 20.11], [12.78, -2.76, 20.22], [10.89, -5.15, 12.71], [13.56, -7.28, 10.79], [13.58, -5.69, 11.58]], "top_of_the_easiest_route_A": [[3.17, -7.26, 0.22], [4.72, -5.04, 0.03], [3.1, -3.17, 0.22], [5.04, -0.74, 22.9], [6.03, -7.34, 0.19], [8.15, -4.8, 23.32], [6.08, -2.98, 0.19], [8.23, -0.65, 23.36], [9.06, -7.19, 0.19], [11.28, -4.9, 23.24], [9.14, -3.03, 0.22], [10.59, -0.75, 0.02], [12.22, -7.29, 0.12], [14.21, -4.83, 23.27], [12.11, -3.0, 0.2], [14.55, -0.77, 22.61], [0.2, -7.35, 0.22], [2.4, -5.01, 22.83], [0.26, -3.02, 0.2], [1.74, -0.86, 0.12], [14.71, -5.63, 20.79], [9.77, -5.46, 20.76], [4.69, -5.9, 20.79], [12.27, -1.31, 20.73], [7.25, -1.42, 20.7], [2.27, -1.64, 20.82], [13.47, -5.75, 21.83], [8.57, -5.67, 21.83], [3.28, -5.98, 21.59], [11.27, -1.56, 21.98], [5.92, -1.59, 21.62], [0.87, -1.76, 21.62], [10.96, -4.73, 21.54], [5.82, -5.61, 21.92], [0.83, -4.96, 21.92], [8.46, -0.96, 21.65], [3.32, -1.21, 22.04], [13.46, -0.4, 21.31], [3.19, -5.08, 2.18], [4.66, -2.95, 2.16], [3.21, -0.86, 2.18], [4.66, -7.18, 2.17], [6.17, -5.05, 2.16], [7.64, -2.95, 2.13], [6.16, -0.85, 2.18], [7.61, -7.17, 2.13], [9.13, -5.06, 2.15], [10.63, -2.96, 2.15], [9.13, -0.83, 2.15], [10.64, -7.16, 2.08], [12.12, -5.09, 2.11], [13.6, -2.96, 2.11], [12.1, -0.83, 2.15], [13.61, -7.19, 2.14], [0.2, -5.06, 2.12], [1.7, -2.98, 2.19], [0.19, -0.89, 2.18], [1.69, -7.17, 2.16], [3.18, -2.95, 4.28], [4.68, -0.85, 4.24], [3.18, -7.17, 4.28], [4.67, -5.06, 4.22], [6.16, -2.96, 4.28], [7.63, -0.84, 4.2], [6.16, -7.14, 4.28], [7.66, -5.06, 4.22], [9.13, -2.94, 4.25], [10.64, -0.84, 4.18], [9.13, -7.16, 4.24], [10.62, -5.07, 4.19], [12.12, -2.97, 4.23], [13.6, -0.86, 4.2], [12.11, -7.16, 4.24], [13.61, -5.07, 4.16], [0.2, -2.96, 4.26], [1.69, -0.85, 4.2], [0.2, -7.17, 4.24], [1.69, -5.07, 4.21], [3.16, -0.84, 6.32], [4.67, -7.16, 6.39], [3.18, -5.05, 6.32], [4.66, -2.95, 6.38], [6.15, -0.84, 6.33], [7.65, -7.15, 6.38], [6.16, -5.05, 6.35], [7.65, -2.94, 6.39], [9.13, -0.85, 6.29], [10.62, -7.16, 6.34], [9.13, -5.05, 6.33], [10.63, -2.96, 6.34], [12.13, -0.85, 6.28], [13.6, -7.17, 6.34], [12.12, -5.06, 6.28], [13.6, -2.96, 6.35], [0.2, -0.85, 6.3], [1.69, -7.16, 6.36], [0.2, -5.06, 6.3], [1.68, -2.95, 6.36], [3.17, -7.14, 8.42], [4.64, -5.05, 8.44], [3.14, -2.96, 8.44], [4.58, -0.83, 8.41], [6.15, -7.2, 8.47], [7.64, -5.06, 8.45], [6.1, -2.91, 8.45], [7.66, -0.79, 8.38], [9.14, -7.17, 8.41], [10.69, -5.06, 8.39], [9.18, -2.95, 8.42], [10.67, -0.86, 8.3], [12.12, -7.19, 8.38], [13.59, -5.09, 8.39], [12.13, -2.96, 8.39], [13.66, -0.83, 8.41], [0.22, -7.18, 8.41], [1.66, -5.05, 8.4], [0.2, -2.94, 8.4], [1.65, -0.84, 8.44], [3.1, -5.15, 10.39], [4.62, -3.03, 10.72], [3.06, -0.86, 10.38], [4.54, -7.1, 10.74], [6.11, -5.09, 10.37], [7.64, -3.21, 10.76], [5.84, -0.84, 10.45], [7.76, -6.98, 10.88], [9.29, -5.1, 10.35], [10.7, -2.97, 10.9], [9.46, -0.75, 10.34], [10.9, -7.19, 10.83], [12.14, -5.0, 10.42], [13.6, -3.0, 10.81], [12.18, -0.95, 10.36], [13.13, -0.95, 12.58], [15.02, -5.03, 10.33], [1.65, -2.99, 10.76], [15.07, -0.97, 10.48], [1.56, -7.18, 10.75], [12.24, -5.03, 13.25], [7.71, -2.93, 12.44], [2.24, -3.95, 12.17], [9.4, -0.92, 13.28], [5.01, -8.11, 12.16], [14.71, -0.44, 13.01], [10.67, -7.08, 12.64], [7.37, -7.13, 12.58], [1.49, -6.91, 12.48], [10.29, -3.2, 12.74], [4.43, -2.66, 12.43], [13.46, -2.76, 12.68], [10.43, -8.22, 13.76], [6.13, -7.83, 13.34], [0.92, -7.85, 13.63], [8.91, -2.52, 13.38], [3.39, -3.55, 13.28], [13.16, -3.87, 13.85], [14.53, -4.49, 14.42], [9.46, -5.14, 14.15], [4.19, -4.8, 13.92], [11.93, -0.62, 14.05], [6.68, -0.73, 14.09], [2.15, -0.27, 14.28], [10.06, -7.49, 15.13], [5.37, -7.01, 14.5], [15.08, -7.05, 14.83], [8.26, -2.68, 14.87], [2.64, -2.84, 14.52], [12.45, -3.02, 15.04], [14.65, -5.68, 15.52], [9.54, -5.97, 15.5], [4.62, -5.75, 15.14], [12.07, -1.53, 15.51], [7.17, -1.57, 15.37], [2.23, -1.51, 15.31], [13.2, -5.87, 16.2], [8.09, -6.09, 16.15], [3.27, -6.14, 15.96], [10.63, -1.48, 16.16], [5.82, -2.09, 16.1], [0.79, -1.7, 16.01], [10.61, -5.33, 16.53], [5.63, -5.1, 16.23], [0.85, -5.26, 16.62], [8.03, -0.73, 16.46], [3.32, -1.23, 16.46], [13.22, -0.88, 16.41], [12.04, -5.47, 17.25], [6.97, -5.4, 17.08], [2.33, -5.59, 17.16], [9.44, -1.03, 17.2], [4.76, -1.44, 17.13], [14.64, -1.23, 17.14], [12.41, -4.07, 17.96], [7.5, -4.0, 17.67], [2.91, -4.22, 17.79], [9.82, -8.06, 17.91], [5.24, 0.02, 17.62], [15.14, 0.08, 17.94], [11.99, -6.63, 18.38], [6.72, -6.4, 18.33], [2.27, -6.7, 18.33], [9.34, -2.24, 18.25], [4.64, -2.39, 18.44], [14.45, -2.42, 18.19], [10.91, -7.64, 19.02], [6.02, -7.73, 18.86], [1.27, -7.74, 19.04], [8.44, -3.44, 18.85], [3.74, -3.59, 19.01], [13.51, -3.47, 18.98], [14.46, -4.65, 19.55], [9.36, -4.64, 19.42], [4.67, -4.7, 19.7], [11.62, -0.58, 19.45], [7.06, -0.35, 19.5], [2.17, -0.49, 19.7], [10.2, -6.95, 20.28], [4.97, -7.3, 20.04], [15.34, -7.0, 20.22], [7.54, -2.88, 20.06], [2.72, -3.02, 20.14], [12.8, -2.75, 20.23], [10.54, -5.12, 12.81], [13.57, -7.19, 10.67], [7.65, -9.86, 10.19]]}, "notes_on_the_results": {"doubts": ["For N as an interstitial, at the interface: the host can rebuild around it into a structure that is 0.34 eV lower in r²SCAN, at the relaxations' settings. That was set aside, so its forms here are only metastable, and a route through rebuilt ones might have a lower top."]}, "run_times": ["search for forms and paths on the learned potential PET-MAD (225 atoms): 16,611 s on 16 vCPUs (AMD EPYC).", "r²SCAN relaxations of forms, paths and saddles in the DFT code, 15 runs (225 atoms): 31 to 325 s each on one H100.", "force constants on the learned potential PET-MAD, from which DFT's optimiser starts, 11 runs (225 atoms): 56 to 409 s each on 8 vCPUs (AMD EPYC, Intel Xeon).", "search for forms and paths on the learned potential PET-MAD, 16 runs (129 to 225 atoms): 2 to 3,597 s each on 8 vCPUs (AMD EPYC, Intel Xeon).", "r²SCAN single point, with a search for lower electronic states, in the DFT code, 24 runs (129 to 225 atoms): 37 to 120 s each on one H100.", "PBEsol stresses of the perfect crystal, for its lattice, in the DFT code (2 atoms): 10 s on 16 vCPUs (AMD EPYC).", "PBEsol single point, with a search for lower electronic states, in the DFT code, 6 runs (129 to 225 atoms): 21 to 32 s each on one H100.", "RPBE stresses of the perfect crystal, for its lattice, in the DFT code (2 atoms): 8 s on 16 vCPUs (AMD EPYC).", "RPBE single point, with a search for lower electronic states, in the DFT code, 7 runs (129 to 225 atoms): 24 to 37 s each on one H100.", "PBEsol single point, with a search for lower electronic states, in the DFT code, 2 runs (128 to 224 atoms): 127 to 582 s each on 16 vCPUs (AMD EPYC).", "RPBE single point, with a search for lower electronic states, in the DFT code, in which at least one calculation stopped for want of memory (224 atoms): 576 s on 16 vCPUs (AMD EPYC).", "r²SCAN relaxations of forms, paths and saddles in the DFT code, 10 runs (129 atoms): 109 to 2,391 s each on 8 vCPUs (AMD EPYC, AMD EPYC 9755, Intel Xeon, Intel Xeon 6975P-C).", "r²SCAN single point, with a search for lower electronic states, in the DFT code (128 atoms): 35 s on one H200.", "RPBE single point, with a search for lower electronic states, in the DFT code (128 atoms): 123 s on 16 vCPUs (AMD EPYC)."]}